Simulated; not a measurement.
{"title": "Ordered monolayers of R–C≡CH (R = butyl) on bare Pt(111)", "method": "Plane-wave PAW DFT in VASP 6.6.1, at 0 K with no vibrations. rev-vdW-DF2 relaxed the structures, and r²SCAN+rVV10, optB88-vdW and BEEF-vdW are single points on those. The three vdW-DFs use VASP's recommended PAW datasets at 500 eV, and r²SCAN+rVV10 harder ones at 600 eV. The single points have real-space projectors, a dipole correction and on a metal a finer mesh of k-points than the relaxations. Smearing is Gaussian, of 0.15 eV on a metal and otherwise 0.03, and energies are extrapolated to none. At each density, rigid molecules with extended chains were packed from random starts, the learned potential PET-MAD-S with D3 relaxed and varied the best of those, and DFT relaxed the lowest few. The free molecule is the lowest of up to four conformers, with its chain extended. Where a layer seemed to lie too high it had a further start, which was built from a like layer with another tail or on a like face, or came from a longer search on the potential.", "known_errors": "This kind of calculation missed our marks against measured monolayers, each of which was compared at its measured density, or else at the one with the lowest energy per molecule. For 33 layers the change of work function was off by 0.5 to 0.6 eV (69 to 87%, by the functional), mostly too negative, which is about as poor as guessing one value. Only 8 of those were measured from a clean face, and there rev-vdW-DF2 was off by 0.4 eV (56%). The tilts of 22 were off by 23° (109%), mostly too large. The thicknesses of 13 were off by 18%, and the densities of 18 by 19%, both mostly too small. The energies are unchecked. A second, harder search of 55 random layers found a packing over 0.1 eV lower for 3 of them, by up to 0.3 eV (16%). It moved their changes of work function, which depend strongly on the packing, by about 0.14 eV (12%) on average, and by up to 1.6 eV. Finer k-points moved 16 layers' energies by at most 0.02 eV (0.3% on average). The layer is a perfect crystal with at most three molecules in its cell, on a flat face. So small a cell can space the heads unevenly, which overstates a layer's crowding. A real layer has disordered chains, domains and pinholes, and may rebuild the face, as thiolates do on Cu, Ag and Au by binding adatoms. The search started from the stated form of the head, with acidic protons free to move, so another form may be lower. No barrier to forming the layer, or to its falling apart, was calculated. The energies leave out the entropy that a gas loses on binding, and any solvent, so they don't by themselves say which density forms. ", "face": {"name": "bare Pt(111)", "made": "The slab was cut from the bulk crystal, with 4 atomic layers. The lowest 2 are held at the bulk's places. It keeps the lattice constants of r²SCAN+rVV10, and was relaxed again in each layer's own cell."}, "molecule": {"formula": "C₆H₁₀", "smiles": "C#CCCCC", "R": "butyl"}, "equation": "R–C≡CH → RCC* + ½ H₂", "notation": "* marks what is on the face, and a negative energy is downhill from the clean face and the gas. A tilt is from the face's normal, and the thickness runs from the clean face's highest atom to each molecule's highest, both other than H, and is averaged over the cell's molecules. The change of work function is that of the vacuum level over the face, against that under the slab.", "layers": [{"molecules_per_nm²": 5.0, "area_per_molecule_Å²": 20.0, "molecules_in_the_cell": 1, "k_points": "10×10", "energy_of_the_equation_per_molecule_eV": {"rev-vdW-DF2": -1.51, "r²SCAN+rVV10": -1.78, "optB88-vdW": -1.48, "BEEF-vdW": -0.8}, "energy_per_area_in_rev-vdW-DF2_eV_per_nm²": -7.5, "change_of_work_function_eV": {"rev-vdW-DF2": -2.3, "r²SCAN+rVV10": -2.31, "optB88-vdW": -2.25, "BEEF-vdW": -2.16}, "work_function_of_the_clean_slab_eV": {"rev-vdW-DF2": 5.99, "r²SCAN+rVV10": 5.84, "optB88-vdW": 5.99, "BEEF-vdW": 5.92}, "tilt_of_each_tail_degrees": [42], "thickness_Å": 6.0, "gauche_bonds_within_the_cell's_tails": 0, "each_molecule's_bonds_to_the_face_Å": ["C–Pt 1.99, C–Pt 2.01, C–Pt 2.11, C–Pt 2.12, C–Pt 2.15"], "packings_relaxed_with_the_potential": 52, "DFT's_other_packings_above_it_eV_per_molecule": [0.12, 0.12, 0.15]}, {"molecules_per_nm²": 4.28, "area_per_molecule_Å²": 23.4, "molecules_in_the_cell": 2, "k_points": "4×9", "energy_of_the_equation_per_molecule_eV": {"rev-vdW-DF2": -1.55, "r²SCAN+rVV10": -1.8, "optB88-vdW": -1.5, "BEEF-vdW": -0.96}, "energy_per_area_in_rev-vdW-DF2_eV_per_nm²": -6.6, "change_of_work_function_eV": {"rev-vdW-DF2": -2.21, "r²SCAN+rVV10": -2.22, "optB88-vdW": -2.16, "BEEF-vdW": -2.05}, "work_function_of_the_clean_slab_eV": {"rev-vdW-DF2": 5.99, "r²SCAN+rVV10": 5.84, "optB88-vdW": 5.99, "BEEF-vdW": 5.92}, "tilt_of_each_tail_degrees": [55, 15], "thickness_Å": 6.3, "gauche_bonds_within_the_cell's_tails": 0, "each_molecule's_bonds_to_the_face_Å": ["C–Pt 1.99, C–Pt 2.01, C–Pt 2.10, C–Pt 2.17, C–Pt 2.17", "C–Pt 1.98, C–Pt 2.04, C–Pt 2.05, C–Pt 2.21"], "packings_relaxed_with_the_potential": 78, "DFT's_other_packings_above_it_eV_per_molecule": [0.12], "notes_on_the_results": {"doubts": ["One of the face's Pt has moved by 0.8 Å under the layer, and the values include that change of the face."]}}, {"molecules_per_nm²": 3.75, "area_per_molecule_Å²": 26.7, "molecules_in_the_cell": 1, "k_points": "8×9", "energy_of_the_equation_per_molecule_eV": {"rev-vdW-DF2": -1.54, "r²SCAN+rVV10": -1.79, "optB88-vdW": -1.47, "BEEF-vdW": -0.91}, "energy_per_area_in_rev-vdW-DF2_eV_per_nm²": -5.8, "change_of_work_function_eV": {"rev-vdW-DF2": -2.33, "r²SCAN+rVV10": -2.36, "optB88-vdW": -2.3, "BEEF-vdW": -2.17}, "work_function_of_the_clean_slab_eV": {"rev-vdW-DF2": 5.99, "r²SCAN+rVV10": 5.85, "optB88-vdW": 6.0, "BEEF-vdW": 5.92}, "tilt_of_each_tail_degrees": [58], "thickness_Å": 5.1, "gauche_bonds_within_the_cell's_tails": 0, "each_molecule's_bonds_to_the_face_Å": ["C–Pt 2.02, C–Pt 2.04, C–Pt 2.07, C–Pt 2.19"], "packings_relaxed_with_the_potential": 55, "DFT's_other_packings_above_it_eV_per_molecule": [0.06, 0.07]}], "between_the_densities": {"molecules_per_nm²_with_the_lowest_energy_per_molecule": {"rev-vdW-DF2": 4.28, "r²SCAN+rVV10": 4.28, "optB88-vdW": 4.28, "BEEF-vdW": 4.28}, "one_density_is_within_0.05_eV_of_the_lowest_in_every_method": true, "energy_of_each_added_molecule_eV": {"from 3.75 to 4.28 per nm²": {"rev-vdW-DF2": -1.6, "r²SCAN+rVV10": -1.8, "optB88-vdW": -1.7, "BEEF-vdW": -1.3}, "from 4.28 to 5.00 per nm²": {"rev-vdW-DF2": -1.2, "r²SCAN+rVV10": -1.7, "optB88-vdW": -1.4, "BEEF-vdW": 0.1}}, "note": "An added molecule's energy is a small difference between two layers, which magnifies their errors several times."}, "structure_of_one_layer": {"molecules_per_nm²": 5.0, "cell_Å": [[-4.163, 2.404, 0.0], [0.0, -4.807, 0.0], [0.0, 0.0, 36.0]], "atoms_Å": ["Pt -1.39 -0.80 1.00 held", "Pt 0.00 -1.60 3.27 held", "Pt -2.73 -0.03 5.58", "Pt -1.21 -0.83 7.88", "Pt -2.78 1.60 1.00 held", "Pt -1.39 0.80 3.27 held", "Pt -4.11 2.34 5.59", "Pt -2.68 -3.40 8.59", "Pt 0.00 -3.21 1.00 held", "Pt -2.78 -1.60 3.27 held", "Pt -1.37 -2.45 5.56", "Pt -4.20 -0.84 7.78", "C -2.84 -1.46 9.09", "C -2.24 -0.34 9.69", "C -1.91 -0.24 11.15", "C -0.86 0.75 11.66", "C -1.16 1.07 13.13", "C -0.12 1.93 13.85", "H -2.88 0.02 11.62", "H -1.67 -1.26 11.52", "H 0.15 0.32 11.54", "H -0.88 1.66 11.04", "H -2.14 1.58 13.18", "H -1.28 0.13 13.69", "H 0.86 1.43 13.88", "H 0.02 2.90 13.34", "H -0.43 2.14 14.88"]}, "run_times": ["rev-vdW-DF2 relaxation of a molecule in VASP, with the learned potential PET-MAD-S choosing the steps (16 atoms): 193 s on 32 vCPUs (AMD EPYC).", "single points of a molecule in VASP, in rev-vdW-DF2, optB88-vdW, BEEF-vdW (16 atoms): 269 s on 32 vCPUs (AMD EPYC).", "single points of a molecule in VASP, in r²SCAN+rVV10 (16 atoms): 218 s on 32 vCPUs (AMD EPYC).", "rev-vdW-DF2 relaxation of a molecule in VASP, with the learned potential PET-MAD-S choosing the steps (2 atoms): 160 s on 8 vCPUs (AMD EPYC).", "single points of a molecule in VASP, in rev-vdW-DF2, optB88-vdW, BEEF-vdW (2 atoms): 206 s on 8 vCPUs (AMD EPYC).", "single points of a molecule in VASP, in r²SCAN+rVV10 (2 atoms): 183 s on 8 vCPUs (AMD EPYC).", "search over packings with the learned potential PET-MAD-S and D3, 2 runs (27 to 31 atoms): 140 s each on 16 vCPUs (AMD EPYC).", "rev-vdW-DF2 relaxation in VASP, with the learned potential PET-MAD-S choosing the steps, 15 runs (12 to 31 atoms): 517 to 3,145 s each on 16 vCPUs (AMD EPYC, Intel Xeon).", "single points in VASP, in rev-vdW-DF2, optB88-vdW, BEEF-vdW, 7 runs (12 to 31 atoms): 1,293 to 2,305 s each on 16 vCPUs (AMD EPYC, Intel Xeon).", "single points in VASP, in r²SCAN+rVV10, 6 runs (12 to 58 atoms): 1,723 to 5,036 s each on 32 vCPUs (AMD EPYC, Intel Xeon).", "single points in VASP, in rev-vdW-DF2, with spin, 2 runs (27 to 31 atoms): 802 to 900 s each on 16 vCPUs (AMD EPYC).", "search over packings with the learned potential PET-MAD-S and D3 (58 atoms): 409 s on 32 vCPUs (AMD EPYC).", "rev-vdW-DF2 relaxation in VASP, with the learned potential PET-MAD-S choosing the steps, 3 runs (58 atoms): 1,198 to 1,925 s each on 32 vCPUs (AMD EPYC, Intel Xeon).", "single points in VASP, in rev-vdW-DF2, optB88-vdW, BEEF-vdW (58 atoms): 2,735 s on 32 vCPUs (AMD EPYC).", "single points in VASP, in rev-vdW-DF2, with spin (58 atoms): 1,102 s on 32 vCPUs (Intel Xeon)."]}